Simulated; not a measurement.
{"subject": "Segregation of H to the Σ7 (321)[-111] symmetric tilt boundary of Rh (fcc)", "series": ["Guests at the Σ7 (321)[-111] symmetric tilt boundary of Rh (fcc), in which the guest changes", "H at the grain boundaries of Rh (fcc), in which the boundary changes", "H at the Σ7 (321)[-111] symmetric tilt boundary of fcc metals, in which the host changes"], "method": "Plane-wave PAW r²SCAN, at a cutoff of 510 eV, with no spin–orbit coupling, zero-point energy or entropy. The periodic cell has 144 sites and one guest for every 0.81 nm² of the boundary, 8.5 Å from its images. Its size is fixed, and its second boundary, whose atoms are held, is 12.4 Å away. The learned potential PET-MAD proposed forms at the boundary from 62 starts. r²SCAN relaxed 8 of those forms, mostly the likeliest to be lowest. The perfect crystal, in a cell of 108 sites, was searched likewise. The starts had the guest both on sites and in holes, and an atom that it replaces goes to the perfect crystal. A guest beside a vacancy wasn't tried, and a large one may lie lower there. Relaxations ran to 0.015 eV/Å, looser than the program's default, on 5 k-points with a Gaussian smearing of 0.25 eV. Each energy is a single point on 29 k-points, at a smearing of 0.15 eV, with a search for lower electronic states, extrapolated to no smearing. In those the program solves a few k-points and interpolates to the rest, which isn't its default, and the search's trials take a coarser mesh. The other cells' meshes are about as dense. The other methods are such single points on r²SCAN's lowest structures, scaled to their own volume of Rh: PBEsol (480 eV, lengths × 0.9943) and RPBE (480 eV, lengths × 1.0142). Neighbours are an element's atoms up to 1.25 times as far as its nearest. A segregation energy is a form's energy less that of the guest's lowest form in the perfect crystal, so a negative one means that the boundary binds it. Whether the guest would dissolve or precipitate isn't tested.", "known_errors": "In our tests on 14 cases in metals, twice the area moved the lowest segregation energy by 0.04 eV on average (6% of the mean size, and at most 0.20 eV), and the change in the work of separation by 0.05 eV on average (5% of the mean size, and at most 0.39 eV). Harder searches on other potentials found a form over 0.05 eV lower, in the bulk or at the boundary, in none of 40 random cases, and on the faces in 1 of 40.", "lab_check": "This sort missed its lab check, of segregation energies in metals. Differences between guests' enthalpies in one metal were off by 0.43 eV, or 139% of their measured size. The median of three of our higher-energy boundaries stood for a polycrystal. Ours is the lowest site's energy at 0 K, while a measurement is made hot, and averages over many sites.", "clean_boundary": {"method": "r²SCAN", "crystal": "fcc", "sigma": 7, "disorientation_deg": 38.21, "energy_J_m2": 1.349, "excess_volume_A": 0.25, "work_of_separation_J_m2": 4.01, "roomiest_hole_radius_A": 2.13, "roomiest_hole_radius_in_the_bulk_A": 1.9, "repeat_in_coincidence_cells": 1, "found_by": "A search of 1,778 trials on interatomic potentials, ranked by the learned PET-MAD, varied the grains' slide, the boundary's number of atoms and its repeat, at the crystal's composition. r²SCAN relaxed the lowest candidates, and this is the lowest of those that ended soundly, or the simplest that ties with it."}, "in_the_perfect_crystal": [{"form": "interstitial", "r²SCAN": {"nearest_site_of_the_clean_cell_A": 1.9, "guest_to_neighbours_A": {"Rh": [1.94, 1.94, 1.94, 1.94, 1.94, 1.94]}, "guest_Voronoi_volume_A3": 7.3, "largest_move_of_the_host_A": 0.04, "guest_Bader_charge_e": -0.1}}, {"form": "interstitial", "r²SCAN": {"nearest_site_of_the_clean_cell_A": 1.64, "guest_to_neighbours_A": {"Rh": [1.74, 1.74, 1.74, 1.74]}, "guest_Voronoi_volume_A3": 8.3, "largest_move_of_the_host_A": 0.1, "guest_Bader_charge_e": -0.18, "above_the_lowest_eV": 0.24}}], "at_the_boundary": [{"form": "interstitial, on the plane", "such_places_per_nm2": 7.4, "r²SCAN": {"nearest_site_of_the_clean_cell_A": 1.74, "guest_to_neighbours_A": {"Rh": [1.79, 1.83, 1.99, 2.05]}, "guest_Voronoi_volume_A3": 9.4, "largest_move_of_the_host_A": 0.06, "guest_Bader_charge_e": -0.1, "segregation_energy_eV": -0.27}}, {"form": "interstitial, 1.1 Å from the plane", "such_places_per_nm2": 7.4, "r²SCAN": {"nearest_site_of_the_clean_cell_A": 1.77, "guest_to_neighbours_A": {"Rh": [1.8, 1.83, 1.84, 2.16]}, "guest_Voronoi_volume_A3": 9.3, "largest_move_of_the_host_A": 0.05, "guest_Bader_charge_e": -0.11, "segregation_energy_eV": -0.25}}, {"form": "interstitial, 0.8 Å from the plane", "such_places_per_nm2": 7.4, "r²SCAN": {"nearest_site_of_the_clean_cell_A": 1.75, "guest_to_neighbours_A": {"Rh": [1.81, 1.83, 1.83, 2.2]}, "guest_Voronoi_volume_A3": 9.2, "largest_move_of_the_host_A": 0.07, "guest_Bader_charge_e": -0.09, "segregation_energy_eV": -0.24}}, {"form": "interstitial, 1.2 Å from the plane", "such_places_per_nm2": 7.4, "r²SCAN": {"nearest_site_of_the_clean_cell_A": 1.77, "guest_to_neighbours_A": {"Rh": [1.79, 1.81, 1.96, 2.2]}, "guest_Voronoi_volume_A3": 9.2, "largest_move_of_the_host_A": 0.03, "guest_Bader_charge_e": -0.07, "segregation_energy_eV": -0.18}}, {"form": "interstitial, 0.3 Å from the plane", "such_places_per_nm2": 7.4, "r²SCAN": {"nearest_site_of_the_clean_cell_A": 1.81, "guest_to_neighbours_A": {"Rh": [1.86, 1.87, 1.93, 1.94]}, "guest_Voronoi_volume_A3": 9.2, "largest_move_of_the_host_A": 0.06, "guest_Bader_charge_e": -0.09, "segregation_energy_eV": -0.17}}, {"form": "in place of Rh, 0.2 Å from the plane", "such_places_per_nm2": 7.4, "r²SCAN": {"site_without_the_guest": {"neighbours": "9 Rh at a mean 2.58 Å", "Voronoi_volume_A3": 14.0}, "guest_off_that_site_A": 1.32, "guest_to_neighbours_A": {"Rh": [1.83, 1.86, 1.93, 2.16]}, "guest_Voronoi_volume_A3": 11.1, "largest_move_of_the_host_A": 0.34, "guest_Bader_charge_e": -0.12, "segregation_energy_eV": 0.61}}], "lowest_form": {"segregation_energy_eV": {"r²SCAN": -0.27, "PBEsol": -0.26, "RPBE": -0.22}, "agreement": "The methods agree on the sign. In r²SCAN, PBEsol and RPBE the boundary binds the guest. They span 0.05 eV, or 19% of the largest."}, "cohesion": {"method": "The cell is parted at the weakest cut that was found for the clean boundary (others may be as weak) by 13 Å of vacuum, with a dipole correction, and relaxed. The change in the work of separation is the guest's energy on the faces less that in its lowest form at the boundary (Rice and Wang's measure), so a positive one strengthens it and a negative one embrittles it. This is ideal brittle parting, with no plasticity, and it matters only as far as the guest gathers there. r²SCAN relaxed 7 of the potential's forms on the faces.", "lab_check": "This sort passed its lab check, of the sign of a guest's effect on cohesion in metals. Most of those measurements are loose, and the size of the change is unchecked.", "doubts": ["Some of these results are doubtful; see the notes after them."], "with_the_guest_in_its_lowest_form_on_or_just_under_either_face": {"form": "0.3 Å beyond the outermost plane of a face, with one Rh site left empty 1.7 Å away", "r²SCAN": {"site_without_the_guest": {"neighbours": "6 Rh at a mean 2.62 Å"}, "guest_off_that_site_A": 1.71, "guest_to_neighbours_A": {"Rh": [1.73, 1.76]}, "largest_move_of_the_host_A": 0.08, "guest_Bader_charge_e": -0.19, "change_in_work_function_eV": 0.12, "segregation_energy_eV": -0.92}, "change_in_work_of_separation_eV_per_guest": {"r²SCAN": -0.65, "PBEsol": -0.6, "RPBE": -0.61}, "at_this_coverage": {"r²SCAN": {"J_m2": -0.13, "percent_of_the_clean_work": -3.2}}, "agreement": "The methods agree on the sign. In r²SCAN, PBEsol and RPBE it lowers the work of separation of the boundary. They span 0.05 eV, or 8% of the largest."}, "with_the_guest_left_where_that_cut_finds_it": {"form": "added, 0.9 Å beyond the outermost plane of a face", "r²SCAN": {"guest_to_neighbours_A": {"Rh": [1.73, 1.75]}, "largest_move_of_the_host_A": 0.06, "guest_Bader_charge_e": -0.18, "change_in_work_function_eV": 0.12, "segregation_energy_eV": -0.8}, "change_in_work_of_separation_eV_per_guest": {"r²SCAN": -0.53, "PBEsol": -0.47, "RPBE": -0.49}, "at_this_coverage": {"r²SCAN": {"J_m2": -0.1, "percent_of_the_clean_work": -2.6}}, "agreement": "The methods agree on the sign. In r²SCAN, PBEsol and RPBE it lowers the work of this parting, which isn't the easiest. They span 0.06 eV, or 11% of the largest."}, "notes_on_the_results": {"doubts": ["In r²SCAN, on the faces, the cell without the guest is magnetic, which may be an artefact."]}}, "structure": {"about": "The lowest form at the boundary, relaxed in r²SCAN, in Å, from the guest outwards. The boundary is normal to z.", "cell": [[8.777, -4.105, 0.0], [2.194, 8.21, 0.0], [0.0, 0.0, 24.875]], "atoms": "H 0.00 0.00 0.00; Rh 0.55 -1.01 1.37; Rh 1.55 0.29 -0.93; Rh -1.79 0.27 0.83; Rh -0.50 1.90 -0.57; Rh 0.56 1.61 1.88; Rh -0.58 0.12 -2.49; Rh -1.60 -2.24 0.49; Rh 1.71 -2.24 -0.57; Rh -0.54 -2.51 -1.94; Rh -2.75 -0.98 -1.42; Rh 2.80 1.89 0.50; Rh -1.67 -1.33 2.92; Rh 2.72 0.12 2.40; Rh 1.63 -1.34 -3.00; Rh -2.74 1.60 -1.94; Rh -1.67 3.12 1.34; Rh 1.64 3.13 -1.41; Rh 0.42 -3.83 0.82; Rh 0.52 -0.16 3.91; Rh -1.66 1.31 3.38; Rh 1.64 1.31 -3.46; Rh -0.56 2.78 -2.99; Rh 2.75 -2.51 1.87; Rh 3.83 -0.98 -1.42; Rh -3.79 1.88 0.49; Rh 0.53 -2.80 3.39; Rh -0.68 4.38 -0.90; Rh -3.87 0.11 2.40; Rh 3.85 1.60 -1.94; Rh -0.57 -1.63 -4.48; Rh -2.77 -0.17 -3.98; Rh 2.73 2.78 2.92; Rh 4.80 0.26 0.81; Rh 0.52 4.22 2.39; Rh -3.84 -2.50 1.87; Rh 1.62 -3.99 -2.47; Rh 0.52 2.47 4.41; Rh -0.58 1.01 -5.01; Rh -2.75 -2.80 -3.45; Rh -4.88 -2.23 -0.56; Rh 3.71 -3.85 -0.89; Rh 2.71 -1.63 4.41; Rh 3.82 -0.17 -3.98; Rh -3.86 2.78 2.91; Rh -2.77 4.22 -2.47; Rh -1.68 -0.45 5.43; Rh 2.71 1.01 4.93; Rh 1.62 -0.45 -5.51; Rh -1.67 3.94 3.90; Rh -2.77 2.47 -4.48; Rh 3.83 -2.80 -3.45; Rh -0.57 -4.27 -3.98; Rh 2.73 -5.08 1.34; Rh -4.95 -1.33 -2.99; Rh -1.68 -3.09 4.94; Rh -3.87 -1.63 4.41; Rh 1.62 -3.10 -5.01; Rh 4.92 1.31 3.38; Rh 0.53 -1.92 5.92; Rh -3.87 1.01 4.93; Rh 3.82 2.47 -4.48; Rh 2.72 -4.27 3.90; Rh 0.52 0.71 6.46; Rh -1.67 2.19 5.92; Rh 1.63 2.19 -5.99; Rh -0.58 3.66 -5.51; Rh -2.76 -1.92 -5.99; Rh -0.57 -0.76 -7.01; Rh 0.52 -4.56 5.44; Rh -2.77 0.71 -6.53; Rh 3.82 -1.92 -5.99; Rh -0.58 -3.40 -6.53; Rh -4.96 -0.45 -5.51; Rh 2.72 -0.76 6.94; Rh 3.81 0.71 -6.53; Rh -3.87 3.66 5.43; Rh -2.77 5.12 -5.01; Rh 0.53 3.34 6.94; Rh -0.57 1.88 -7.51; Rh 2.71 -3.40 6.45; Rh -1.67 -2.22 7.44; Rh -3.86 -0.76 6.94; Rh 4.92 2.19 5.92; Rh 1.63 -2.22 -7.51; Rh 2.72 1.88 7.44; Rh -1.67 0.42 7.96; Rh 1.62 0.42 -8.04; Rh -1.68 4.81 6.45; Rh -2.76 3.34 -7.01; Rh 0.52 -1.05 8.47; Rh -3.86 1.88 7.44; Rh 1.62 -4.87 -7.01; Rh 0.52 -3.68 7.96; Rh -2.77 -1.04 -8.54; Rh 0.51 1.59 9.00; Rh -1.67 3.06 8.47; Rh 1.62 3.06 -8.54; Rh -0.57 4.53 -8.04; Rh -4.96 -2.22 -7.51; Rh 4.91 0.42 7.96; Rh 3.82 -1.04 -8.54; Rh -0.58 -2.52 -9.07; Rh -0.58 0.12 -9.53; Rh -2.78 1.59 -9.07; Rh 3.82 -3.68 -8.04; Rh 2.71 -2.52 8.99; Rh 2.71 0.12 9.46; Rh 3.80 1.59 -9.07; Rh -3.88 -2.52 8.99; Rh -1.67 -1.33 9.98; Rh -3.88 0.12 9.46; Rh 1.63 -1.33 -10.05; Rh 2.72 -5.15 8.47; Rh 0.51 4.22 9.46; Rh -0.57 2.78 -10.05; Rh 1.61 -3.99 -9.53; Rh 2.72 2.78 9.98; Rh -1.71 1.29 10.50; Rh 1.59 1.29 -10.57; Rh -2.78 4.22 -9.53; Rh 0.49 -2.81 10.50; Rh 0.51 -0.23 11.02; Rh -3.86 2.78 9.98; Rh -4.96 -1.32 -10.05; Rh -2.80 -2.81 -10.57; Rh -2.78 -0.23 -11.10; Rh 3.78 -2.81 -10.57; Rh 4.88 1.29 10.50; Rh -0.47 -1.47 -11.63; Rh 3.81 -0.23 -11.10; Rh -1.68 3.88 11.02; Rh 0.63 2.63 11.55; Rh -0.58 -4.34 -11.10; Rh 2.82 -1.47 11.55; Rh -0.65 1.01 -11.95; Rh 2.71 -4.33 11.02; Rh 2.64 1.01 11.88; Rh -2.66 2.63 -11.63; Rh -3.76 -1.47 11.55; Rh -1.75 -3.09 11.88; Rh 1.54 -3.09 -11.95; Rh 3.92 2.63 -11.63; Rh -3.94 1.01 11.88; Rh -2.85 5.12 -11.95"}, "run_times": ["relaxations with the learned potential PET-MAD, which propose the guest's sites, 3 runs (108 to 144 atoms): 84 to 203 s each on 16 vCPUs (AMD EPYC, Intel Xeon).", "r²SCAN relaxation, 4 runs (108 to 109 atoms): 135 to 240 s each on 8 vCPUs (AMD EPYC).", "r²SCAN single point, with a search for lower electronic states, in the DFT code, 10 runs (108 to 145 atoms): 35 to 159 s each on one H200.", "r²SCAN single point, with a search for lower electronic states, in the DFT code (109 atoms): 37 s on one H100.", "PBEsol stresses of the perfect crystal, for its lattice, in the DFT code (1 atoms): 6 s on 16 vCPUs (AMD EPYC).", "PBEsol single point, with a search for lower electronic states, in the DFT code, 2 runs (108 to 109 atoms): 25 to 26 s each on one H100.", "RPBE stresses of the perfect crystal, for its lattice, in the DFT code (1 atoms): 5 s on 16 vCPUs (AMD EPYC).", "RPBE single point, with a search for lower electronic states, in the DFT code, 7 runs (108 to 145 atoms): 22 to 56 s each on one H200.", "r²SCAN relaxation, 10 runs (144 to 145 atoms): 289 to 673 s each on 16 vCPUs (AMD EPYC, Intel Xeon).", "r²SCAN single point, with a search for lower electronic states, in the DFT code, 7 runs (144 to 145 atoms): 1,426 to 1,751 s each on 16 vCPUs (AMD EPYC, Intel Xeon).", "PBEsol single point, with a search for lower electronic states, in the DFT code, 5 runs (144 to 145 atoms): 31 to 48 s each on one H200.", "r²SCAN relaxation, 13 runs (144 to 145 atoms): 23 to 35 s each on one H200.", "r²SCAN relaxation, in which at least one calculation stopped for want of memory, 2 runs: 1,061 to 1,615 s each on 16 vCPUs (AMD EPYC, Intel Xeon).", "r²SCAN relaxation (143 atoms): 568 s on 32 vCPUs (AMD EPYC)."]}